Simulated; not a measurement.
{"formula": "Ba2(CO3)F2", "space_group": "Pbcn", "property": "orbital make-up of the electronic states", "method": {"name": "r²SCAN, with Löwdin's projections of the states", "program": "our DFT code", "known_error": "In our tests on 61 crystals, our DFT code and VASP agreed within 0.05 eV on a centre and 1 point on a share nine times in ten, but another choice of orbitals often changes a share by 10 to 60% of itself, and typically moves a centre by 0.1 eV, or by 0.3 for an early metal's d and 0.7 for a metal's p."}, "notes": ["Our DFT code projects the states on free atoms' orbitals, made orthogonal by Löwdin's method, and our own script averages over energy, so counts and shares are approximate.", "A shell's centre is the mean energy of the middle 80% of its filled states, over all its element's atoms, and its marks are the means around their 10% and 90% points. Its count includes its share of the bonds, so a formally empty shell has one too.", "What a shell has below the lowest energy that is counted, as in the 2s bands of N, O and F, is left out, so its count can be short.", "Energies are from the valence-band top, and states are counted down to −12 eV, or −17 for Ba 5p. A shell may have gaps between its marks, so its centre is a mean and needn't be a level. Weight in a distant band can pull a mark far out, and the centre too.", "The shares of the highest filled and the lowest empty state are means over any states that are degenerate with them. Those within 0.3 eV can differ, since a flatter band nearby can outweigh that state.", "The rest of the states lies in shells that aren't named, such as most elements' outer s, or in no orbital, as between the atoms. Most metals' empty p shells aren't projected on, so their neighbours' counts and shares take in part of that weight.", "The empty d shell of Ba is projected on for the shares, and not for the counts.", "The d shell of Ba is wide enough to take in part of the neighbours' states, so its weight in the filled states can be too high.", "These states are calculated without spin–orbit coupling, which would split Ba 5p.", "The remaining notes are on the crystal's structure and ground state.", "The gap in r²SCAN is typically 20 to 30% too narrow, by our tests."], "structure": {"cell": {"a": 8.36, "b": 8.653, "c": 7.101}, "sites": [["Ba", "8d", 0.1874, 0.1613, 0.0359], ["C", "4c", 0, 0.5152, 0.25], ["O", "4c", 0, 0.6652, 0.25], ["O", "8d", 0.1283, 0.4412, 0.2067], ["F", "8d", 0.1186, 0.1185, 0.4063]], "relaxed_in": "r²SCAN", "starting_structure": "a guess, made by putting other elements into another crystal's structure, and relaxing or resizing it with learned potentials"}, "values": {"filled_shells": {"Ba 5p": {"electrons_per_atom": 5.9, "centre_eV": -10.38, "lower_mark_eV": -10.7, "upper_mark_eV": -8.9}, "C 2p": {"electrons_per_atom": 1.4, "centre_eV": -5.6, "lower_mark_eV": -5.9, "upper_mark_eV": -5.2}, "O 2p": {"electrons_per_atom": 4.9, "centre_eV": -2.79, "lower_mark_eV": -6.6, "upper_mark_eV": -0.5}, "F 2p": {"electrons_per_atom": 5.8, "centre_eV": -2.82, "lower_mark_eV": -3.4, "upper_mark_eV": -2.3}}, "shares_within_0.3_eV_of_the_valence_band_top_percent": {"O 2p": 93, "Ba 5d": 4, "F 2p": 1, "the rest": 2}, "shares_within_0.3_eV_of_the_conduction_band_bottom_percent": {"Ba 5d": 64, "C 2p": 14, "O 2p": 8, "F 2p": 3, "the rest": 12}, "shares_of_the_highest_filled_state_percent": {"O 2p": 95, "Ba 5d": 2, "F 2p": 1, "the rest": 2}, "shares_of_the_lowest_empty_state_percent": {"Ba 5d": 58, "O 2p": 2, "F 2p": 1, "the rest": 39}}, "ground_state": {"method": "r²SCAN", "program": "our DFT code", "energy_above_hull_meV_per_atom": 9, "magnetic_order": "none"}, "notes_on_the_results": {"notes": ["The highest energy at which Ba 5p holds most of the states is −10.01 eV, and the next band begins 2.35 eV above that."]}, "run_times": {"this_property": ["Our DFT code, r²SCAN single point with density of states, 2 runs (32 atoms, 36 k-points, 392-point k-mesh for the density of states): 55 to 59 s each on 16 vCPUs (AMD EPYC).", "Of these, the runs added for the analysis of the shells (methods run: r²SCAN) used 15 vCPU-minutes.", "Of these, the runs added for the analysis of the band edges (methods run: r²SCAN) used 16 vCPU-minutes.", "A calculation may also rest on runs that weren't added for it."]}}